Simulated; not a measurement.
{"series": "Wet etching of SiF₃–OSiH₃ by H₃O⁺ (hydrolysis)", "what_changes": "the number of explicit waters", "about": "These values are gathered from the members' own records, and the series may have further members that aren't given here. A pair of members is compared in the methods that have both. The methods disagree on it if two put it in opposite orders, each by more than any stated margin, and it's otherwise too close to tell if one is within that margin. Signs are counted likewise. A percentage is null where the mean size is within the margin. Agreement between methods doesn't show that they're right.", "quantities": [{"quantity": "the free-energy barrier at 25 °C, in kJ/mol, as the largest rise from the separate reactants, their complex or an intermediate", "methods_and_checks": ["Each cluster is a free molecule, whose name gives the bond that breaks after a dash, or as atoms 1 and 2 of its SMILES, and one step's rate isn't a film's etch rate. The functionals' values are def2-TZVPD single points by PySCF 2.15.1, in SMD water unless another continuum is named, on B3LYP-D4's structures, which a learned potential proposed, and with B3LYP-D4's vibrations. Any CCSD(T) is Psi4 1.11's DLPNO, with MP2's correction to the basis limit and ωB97M-V's solvation. The separate reactants are the cluster alone, and the etchant with its waters, each at 1 mol/L but for water, which is pure. Every method's barrier is along the path whose top is the lowest found by ωB97M-V, though it may start from a minimum beside that path, and every method's highest free energy is on that same path, which needn't be the lowest by the other methods. These calculations missed their check against measurements. ωB97M-V's barriers are 13 kJ/mol (17%) off on average for molecules in water, and order 49 of 53 clearly different pairs rightly, but its differences are about as far off as the measured ones are large. Against films' etch rates it's 27 kJ/mol (30%) off for Si, Ge and their compounds, and 44 (54%) too low for metals' oxides. It orders only 24 of 35 clear pairs of films rightly, and wrongly makes nitride faster than silica in dilute HF, and Ge slower than Si in H₂O₂.", {"for": ["no further water molecules", "1 further water molecule"], "about": "The continuum alone hydrates a small ion too weakly, so with few waters the separate reactants lie too high, by tens of kJ/mol where there are none, and the levels above them are too low. The barrier can still be much higher, with so little water to carry a proton or hydrate the group that leaves."}, "Water's own path also runs in such a bath, so a barrier above water's doesn't mean that this etchant slows the step.", {"for": ["2 further water molecules", "3 further water molecules", "4 further water molecules", "6 further water molecules"], "about": "H₃O⁺ has to stay beside the bond, and one of its own few waters attacks, so its barrier is probably higher than in a bath. "}], "members": [{"member": "no further water molecules", "note": "Associative. Its record lists a doubt.", "ωB97M-V": 109.9, "PBE0-D3(BJ)": 110.7, "r²SCAN-D4": 111.0, "LC-ωPBE-D3(BJ)": 113.3, "CCSD(T)": 115.1, "ωB97M-V in C-PCM": 99.5}, {"member": "1 further water molecule", "note": "Associative. Its record lists a doubt.", "ωB97M-V": 105.8, "PBE0-D3(BJ)": 109.6, "r²SCAN-D4": 108.2, "LC-ωPBE-D3(BJ)": 107.4, "CCSD(T)": 109.3, "ωB97M-V in C-PCM": 107.7}, {"member": "2 further water molecules", "note": "Associative. Its record lists a doubt.", "PBE0-D3(BJ)": 66.9, "r²SCAN-D4": 62.4, "CCSD(T)": 79.6, "ωB97M-V in C-PCM": 90.7}, {"member": "3 further water molecules", "note": "Associative.", "PBE0-D3(BJ)": 65.9, "r²SCAN-D4": 60.6, "LC-ωPBE-D3(BJ)": 69.6, "CCSD(T)": 80.5, "ωB97M-V in C-PCM": 93.6}, {"member": "4 further water molecules", "note": "Associative.", "PBE0-D3(BJ)": 53.9, "r²SCAN-D4": 45.5, "LC-ωPBE-D3(BJ)": 53.7, "CCSD(T)": 66.9, "ωB97M-V in C-PCM": 68.6}, {"member": "6 further water molecules", "note": "Associative. Its record lists a doubt.", "PBE0-D3(BJ)": 43.0, "r²SCAN-D4": 38.8, "LC-ωPBE-D3(BJ)": 50.4, "ωB97M-V in C-PCM": 59.4}]}, {"quantity": "the path's highest free energy above the separate reactants at 25 °C, in kJ/mol", "methods_and_checks": ["Each cluster is a free molecule, whose name gives the bond that breaks after a dash, or as atoms 1 and 2 of its SMILES, and one step's rate isn't a film's etch rate. The functionals' values are def2-TZVPD single points by PySCF 2.15.1, in SMD water unless another continuum is named, on B3LYP-D4's structures, which a learned potential proposed, and with B3LYP-D4's vibrations. Any CCSD(T) is Psi4 1.11's DLPNO, with MP2's correction to the basis limit and ωB97M-V's solvation. The separate reactants are the cluster alone, and the etchant with its waters, each at 1 mol/L but for water, which is pure. Every method's barrier is along the path whose top is the lowest found by ωB97M-V, though it may start from a minimum beside that path, and every method's highest free energy is on that same path, which needn't be the lowest by the other methods. These calculations missed their check against measurements. ωB97M-V's barriers are 13 kJ/mol (17%) off on average for molecules in water, and order 49 of 53 clearly different pairs rightly, but its differences are about as far off as the measured ones are large. Against films' etch rates it's 27 kJ/mol (30%) off for Si, Ge and their compounds, and 44 (54%) too low for metals' oxides. It orders only 24 of 35 clear pairs of films rightly, and wrongly makes nitride faster than silica in dilute HF, and Ge slower than Si in H₂O₂.", {"for": ["no further water molecules", "1 further water molecule"], "about": "The continuum alone hydrates a small ion too weakly, so with few waters the separate reactants lie too high, by tens of kJ/mol where there are none, and the levels above them are too low. The barrier can still be much higher, with so little water to carry a proton or hydrate the group that leaves."}, "Water's own path also runs in such a bath, so a barrier above water's doesn't mean that this etchant slows the step.", {"for": ["2 further water molecules", "3 further water molecules", "4 further water molecules", "6 further water molecules"], "about": "H₃O⁺ has to stay beside the bond, and one of its own few waters attacks, so its barrier is probably higher than in a bath. "}], "members": [{"member": "no further water molecules", "ωB97M-V": 109.9, "PBE0-D3(BJ)": 110.7, "r²SCAN-D4": 111.0, "LC-ωPBE-D3(BJ)": 113.3, "CCSD(T)": 115.1, "ωB97M-V in C-PCM": 99.5}, {"member": "1 further water molecule", "ωB97M-V": 105.8, "PBE0-D3(BJ)": 109.6, "r²SCAN-D4": 108.2, "LC-ωPBE-D3(BJ)": 107.4, "CCSD(T)": 109.3, "ωB97M-V in C-PCM": 107.7}, {"member": "2 further water molecules", "PBE0-D3(BJ)": 66.9, "r²SCAN-D4": 62.4, "CCSD(T)": 79.6, "ωB97M-V in C-PCM": 90.7}, {"member": "3 further water molecules", "PBE0-D3(BJ)": 65.9, "r²SCAN-D4": 60.6, "LC-ωPBE-D3(BJ)": 69.6, "CCSD(T)": 80.5, "ωB97M-V in C-PCM": 93.6}, {"member": "4 further water molecules", "PBE0-D3(BJ)": 53.9, "r²SCAN-D4": 45.5, "LC-ωPBE-D3(BJ)": 53.7, "CCSD(T)": 66.9, "ωB97M-V in C-PCM": 68.6}, {"member": "6 further water molecules", "PBE0-D3(BJ)": 43.0, "r²SCAN-D4": 38.8, "LC-ωPBE-D3(BJ)": 50.4, "ωB97M-V in C-PCM": 59.4}]}]}